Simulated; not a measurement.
{"series": "Local modes of C_O–Ti_Hf in polar orthorhombic HfO₂, by charge", "what_changes": "the charge", "about": "These values are gathered from the members' own records, and the series may have further members that aren't given here. A pair of members is compared in the methods that have both. The methods disagree on it if two put it in opposite orders, each by more than any stated margin, and it's otherwise too close to tell if one is within that margin. Signs are counted likewise. A percentage is null where the mean size is within the margin. Agreement between methods doesn't show that they're right.", "quantities": [{"quantity": "the harmonic wavenumber of the highest local vibrational mode of the defect's light atoms and their neighbours, in cm⁻¹", "methods_and_checks": ["Plane-wave PAW DFT in VASP, by finite displacements, in cells of 64 to 224 sites. Each method relaxes the defect itself, on one fixed lattice. A mode counts as local only outside the host's phonon bands, so a defect with none may still vibrate faster than one whose mode lies in a gap between them. Another method's value is for the mode that is highest in r²SCAN, though it may not be that method's own highest. It's r²SCAN's value times their ratio, which may be from a smaller cell or fewer k-points. A small v is a vacancy. For modes of heavier atoms, r²SCAN passed a check against 45 measured lines in semiconductors, with none in an oxide. It found no mode for one. Its harmonic values of the rest were 2.0% off on average and 9% at worst, and its changes between defects in one host were 8% off, with the right sign in 269 of the 270 that were over 3%. HSE06 was about 2% off, and PBEsol and RPBE 3 to 4% too low."], "members": [{"member": "-2", "note": "In r²SCAN it lies 14% above the host's phonon bands. The light atom with the largest share is C (81%), which is nearest to Ti at 1.86 Å and Hf at 2.16 Å.", "r²SCAN": 896.0, "HSE06": 918.0, "PBEsol": 867.0, "RPBE": 884.0}, {"member": "+2", "note": "In r²SCAN it lies 21% above the host's phonon bands. The light atom with the largest share is C (73%), which is nearest to O at 1.46 Å and O at 1.48 Å.", "r²SCAN": 953.0, "HSE06": 997.0, "PBEsol": 953.0, "RPBE": 940.0}], "agreement": {"margin": 10.0, "all methods": {"on_each_member's_sign": {"agree": 2, "disagree": 0}, "on_each_pair's_order": {"agree": 1, "disagree": 0}}, "HSE06 against r²SCAN": {"on_each_member's_sign": {"agree": 2, "disagree": 0}, "on_each_pair's_order": {"agree": 1, "disagree": 0}, "mean_difference": 33.0, "mean_absolute_difference_as_percent_of_the_mean_size": 3.6, "mean_absolute_difference_in_changes_between_members_as_percent_of_their_mean_size": 38.6}, "PBEsol against r²SCAN": {"on_each_member's_sign": {"agree": 2, "disagree": 0}, "on_each_pair's_order": {"agree": 1, "disagree": 0}, "mean_difference": -14.5, "mean_absolute_difference_as_percent_of_the_mean_size": 1.6, "mean_absolute_difference_in_changes_between_members_as_percent_of_their_mean_size": 50.9}, "RPBE against r²SCAN": {"on_each_member's_sign": {"agree": 2, "disagree": 0}, "on_each_pair's_order": {"agree": 1, "disagree": 0}, "mean_difference": -12.5, "mean_absolute_difference_as_percent_of_the_mean_size": 1.4, "mean_absolute_difference_in_changes_between_members_as_percent_of_their_mean_size": 1.8}}}]}